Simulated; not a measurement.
{"series": "Local modes of H_i–O_i in monoclinic HfO₂, by charge", "what_changes": "the charge", "about": "These values are gathered from the members' own records, and the series may have further members that aren't given here. A pair of members is compared in the methods that have both. The methods disagree on it if two put it in opposite orders, each by more than any stated margin, and it's otherwise too close to tell if one is within that margin. Signs are counted likewise. A percentage is null where the mean size is within the margin. Agreement between methods doesn't show that they're right.", "quantities": [{"quantity": "the harmonic wavenumber of the highest local vibrational mode of the defect's light atoms and their neighbours, in cm⁻¹", "methods_and_checks": ["Plane-wave PAW DFT in VASP, by finite displacements, in cells of 64 to 224 sites. Each method relaxes the defect itself, on one fixed lattice. A mode counts as local only outside the host's phonon bands, so a defect with none may still vibrate faster than one whose mode lies in a gap between them. Another method's value is for the mode that is highest in r²SCAN, though it may not be that method's own highest. It's r²SCAN's value times their ratio, which may be from a smaller cell or fewer k-points. A small v is a vacancy. For modes of H, r²SCAN passed a check against 43 measured lines, mostly stretches, in Si, Ge, III–V and II–VI compounds and oxides. Taking the anharmonic fundamental where one is given, it was 3.3% off on average and 12% at worst, and its changes between defects in one host were 15% off, with the right sign in all 61 that were over 3%. Ten of those stretches have only a harmonic value, which was 5% too high on average. With the same anharmonic shifts, HSE06 was about 4% off (mostly too high), PBEsol 6% (mostly too low) and RPBE 3%."], "members": [{"member": "-1", "note": "In r²SCAN it lies 345% above the host's phonon bands. The light atom with the largest share is H (94%), which is nearest to O at 0.96 Å and Hf at 2.49 Å.", "r²SCAN": 3650.0, "HSE06": 3725.0, "PBEsol": 3446.0, "RPBE": 3542.0}, {"member": "+1", "note": "In r²SCAN it lies 330% above the host's phonon bands. The light atom with the largest share is H (94%), which is nearest to O at 0.98 Å and Hf at 2.39 Å.", "r²SCAN": 3527.0, "HSE06": 3594.0, "PBEsol": 3272.0, "RPBE": 3449.0}], "agreement": {"margin": 10.0, "all methods": {"on_each_member's_sign": {"agree": 2, "disagree": 0}, "on_each_pair's_order": {"agree": 1, "disagree": 0}}, "HSE06 against r²SCAN": {"on_each_member's_sign": {"agree": 2, "disagree": 0}, "on_each_pair's_order": {"agree": 1, "disagree": 0}, "mean_difference": 71.0, "mean_absolute_difference_as_percent_of_the_mean_size": 2.0, "mean_absolute_difference_in_changes_between_members_as_percent_of_their_mean_size": 6.5}, "PBEsol against r²SCAN": {"on_each_member's_sign": {"agree": 2, "disagree": 0}, "on_each_pair's_order": {"agree": 1, "disagree": 0}, "mean_difference": -230.0, "mean_absolute_difference_as_percent_of_the_mean_size": 6.4, "mean_absolute_difference_in_changes_between_members_as_percent_of_their_mean_size": 41.5}, "RPBE against r²SCAN": {"on_each_member's_sign": {"agree": 2, "disagree": 0}, "on_each_pair's_order": {"agree": 1, "disagree": 0}, "mean_difference": -93.0, "mean_absolute_difference_as_percent_of_the_mean_size": 2.6, "mean_absolute_difference_in_changes_between_members_as_percent_of_their_mean_size": 24.4}}}]}